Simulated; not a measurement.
{"formula": "Fr4RhO4", "space_group": "C2/m", "property": "magnetic ground state among collinear orders", "method": {"name": "r²SCAN+rVV10", "program": "dft", "known_error": "On insulators without a U in our tests, it told rightly whether a magnet has a net moment or is an antiferromagnet in 124 of 135, missed measured ordered moments by 0.4 μB on average, and gave an order to 9 of 22 that really have none."}, "notes": ["The moments are spins alone, and a site's is that within a sphere whose radius is about 0.4 of its atom's shortest bond. That holds only a third to three quarters of a 4d or 5d ion's spin.", "The values with spin–orbit coupling rest on a further run, with no atom moved and the spins started along c. All the others leave it out.", "Nearly all the compounds of Fr from which the hull is built are copies of like elements' compounds, so a missing competing phase is likelier than usual.", "Without a U, the gap in r²SCAN+rVV10 of a compound with moments on an open d shell can be several times too narrow.", "The magnetic orders were compared without spin–orbit coupling, which is strong on Rh, and can change which is lowest."], "caution": "Some of these results are doubtful; see the notes after them.", "structure": {"cell": {"a": 10.601, "b": 6.759, "c": 6.755, "beta": 109.21}, "sites": [["Fr", "4i", 0.1892, 0, 0.5875], ["Fr", "4i", 0.3885, 0, 0.1666], ["Rh", "2a", 0, 0, 0], ["O", "8j", 0.1091, 0.2003, 0.1746]], "relaxed_in": "r²SCAN+rVV10", "starting_structure": "a guess, made by putting other elements into another crystal's structure, with its cell estimated from like compounds, by learned potentials and a fit to DFT's volumes"}, "values": {"magnetic_order": "antiferromagnetic", "kind_of_order_is_decided_in_this_method": true, "net_moment_μB_per_formula_unit": 0.0, "site_moments_μB": {"Rh": [1.32, -1.32], "O": [0.29, -0.29]}, "with_spin_orbit": {"sizes_of_spin_moments_μB": {"Rh": 1.32, "O": 0.29}}, "without_it_on_the_same_k_points": {"sizes_of_spin_moments_μB": {"Rh": 1.32, "O": 0.29}}, "list_of_orders": [{"order": "the ground state's order (spins opposed in all of the Rh–Rh pairs at 6.29 Å and none at 6.76 Å)", "energy_meV_per_magnetic_atom": -8.3}, {"order": "spins opposed in all of the Rh–Rh pairs at 6.29 Å and half at 6.76 Å", "energy_meV_per_magnetic_atom": -6.7}, {"order": "spins opposed in half of the Rh–Rh pairs at 6.29 Å and half at 6.76 Å", "energy_meV_per_magnetic_atom": -4.9}, {"order": "spins opposed in half of the Rh–Rh pairs at 6.29 Å and all at 6.76 Å", "energy_meV_per_magnetic_atom": -4.0}, {"order": "parallel spins", "energy_meV_per_magnetic_atom": 0}]}, "ground_state": {"method": "r²SCAN+rVV10", "program": "dft", "energy_above_hull_meV_per_atom": 0}, "notes_on_the_results": {"notes": ["By their coarse meshes of k-points, the list's energies can be several meV off.", "Spins are opposed in all of the Rh–Rh pairs at 6.29 Å and in none at 6.76 Å. The spins form alternating (100) layers, 5.0 Å apart. With its spins parallel, the net moment is 3.00 μB per formula unit, which counts the spin outside the spheres too.", "This is the lowest state found from seven collinear starts. The list's distances and energies, per Rh, are from rougher runs with fewer k-points, on the structure relaxed from parallel spins. With the full k-points, and relaxed only where that promised a gain, this state lies 8.3 meV per Rh below parallel spins. Relaxing this order promised next to no gain, so its structure is the one to which the parallel start relaxed. The list leaves out further states, from 0.0 up."]}}